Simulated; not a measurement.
{"formula": "PaO2Br", "space_group": "Cmcm", "property": "Bader charges", "method": {"name": "r²SCAN+rVV10, with Bader's analysis of the density", "program": "our DFT code", "known_error": "In our tests on over 100 crystals, our DFT code's and VASP's mean charges of an element differed by 0.01 e in the median, and by about 0.3 e at most, in perchlorates, where our DFT code's match a calculation with all the electrons."}, "notes": ["Sites are numbered by element in the order of the structure's list, and are given only where an element's atoms differ by 0.05 e or more.", "A Bader charge is not an oxidation state: in a salt it's usually smaller, and in an alloy it also counts how the atoms share the space.", "Our own script averages the atoms' charges, and gives any maximum of the density on a bond between two like atoms of a non-metal or metalloid to those atoms.", "The values leave out spin–orbit coupling.", "The remaining notes are on the crystal's structure and ground state.", "Few compounds of Pa have been made, so a missing competing phase is likelier than usual.", "Where empty 5f levels set the gap, that in r²SCAN+rVV10 can be far narrower than a hybrid functional's, and we haven't tested it against measurement.", "With spin–orbit coupling a gap in r²SCAN+rVV10 is usually too narrow, so it needn't be nearer the real one than the gap without."], "values": {"mean_charges_e": {"Pa": 2.95, "O": -1.18, "Br": -0.59}, "charges_of_unlike_sites_e": {"O1": -1.15, "O2": -1.21}, "mean_basin_volumes_Å3": {"Pa": 16.4, "O": 15.2, "Br": 38.4}}, "structure": {"cell": {"a": 4.165, "b": 20.243, "c": 4.037}, "sites": [["Pa", "4c", 0, 0.0783, 0.25], ["O", "4c", 0, 0.5787, 0.25], ["O", "4c", 0, 0.9642, 0.25], ["Br", "4c", 0, 0.8136, 0.25]], "relaxed_in": "r²SCAN+rVV10", "starting_structure": "a guess, made by putting other elements into another crystal's structure, and relaxing or resizing it with learned potentials"}, "ground_state": {"method": "r²SCAN+rVV10", "program": "our DFT code", "energy_above_hull_meV_per_atom": 0, "magnetic_order": "none"}, "run_times": {"this_property": ["Our DFT code, r²SCAN+rVV10 single point with Bader charges (8 atoms, 270 k-points): 40 s on 4 vCPUs (Intel Xeon)."]}}